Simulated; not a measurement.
{"material": "P-43m Cu₃NbS₄(110) on F-43m BN(110)", "family": "junctions of semiconductors and insulators", "design": {"substrate": "BN F-43m", "film": "Cu3NbS4", "fit": 1}, "method": "One abrupt interface between two stoichiometric slabs in vacuum, at 0 K, with the film strained to the substrate. Indices are on the axes of each space group's standard setting. Each crystal was relaxed beforehand in r²SCAN+rVV10 in VASP. The learned potential PET-MAD ranked its faces and endings, and with D3 chose the arrangement, and but for magnetic metals and some other magnets set the film's thinning and inner displacements and each slab's far face, which DFT holds as they are. r²SCAN+rVV10 in our DFT code (PAW, 480 eV, dipole correction) relaxed up to 6 Å on each side of the interface, and the same atoms of each slab alone, for up to three pairs of endings. The values are those of the pair with the highest work of separation less the cost of its two cuts, which is the potential's less what the bare slabs gain in DFT. That pair's bare film is then compared, by its shape, with a table, made once beforehand, of the substrates that this library's calculations relaxed for the same cut of its face. Here the most like of them lies clearly above the lowest in a cell that tiles this one, of those with no more paired anions. So the film is also started from that lowest slab, strained to fit, and relaxed and run in the same way as the search's. It ends 0.23 J/m² lower, so the work of separation, the film's bare levels and the dipole are that film's. The field that carries the film's band edges to the interface in the joined cell is still fitted with the search's own film. Band edges are those of the unstrained bulk crystals in HSE06, plus any spin–orbit shift, lined up by the atoms' potentials in each slab's middle, and followed to the interface along any field there. The spin–orbit shifts of Cu₃NbS₄ are from r²SCAN in VASP.", "check_against_measurements": {"summary": "The valence offsets were compared with published measurements on 103 pairs, whatever face was measured, and the conduction offsets on 40, many of them derived from measured gaps. They were 0.91 and 0.93 eV off (root mean square). Half of the valence offsets were within 0.38 eV, but 19 missed by over 1 eV, and the worst by 3.9 eV. Sorted afterwards, those with a face that is said to be made neutral by a partly filled plane, or with a warning of a field, did no better than predicting no change, and those with a gap of over 6 eV were about 1.2 eV off. The work and the dipole are unchecked. About a fifth of the library was added after this comparison: most of its magnets, ordered alloys and semimetals, every crystal of over 24 atoms, and those with Pr, Nd or a noble gas.", "properties": {"valence offset": {"bar": "missed, with a mean error in a change of 0.92 eV, against a bar of 0.35 and 1.76 for predicting no change", "least_change_taken_as_resolved": "0.95 eV"}, "conduction offset": {"bar": "missed, with a mean error in a change of 0.70 eV, against a bar of 0.35 and 1.42 for predicting no change", "least_change_taken_as_resolved": "0.95 eV"}}}, "known_limit": "Our DFT code often warns that a k-mesh, which is shifted off Γ, lacks the crystal's symmetry. For 107 bulk crystals with that warning, the HSE06 gaps were within 0.1 eV of VASP's. Its effect on the slabs is untested.", "warnings": ["Nothing tests how far the two crystals would react in time, or whether this interface could be grown. Other faces, endings or oxygen contents can give very different values."], "caution": "Some of these results are doubtful; see the notes after them.", "substrate": {"formula": "BN", "space_group": "F-43m", "lattice_lengths_A": [3.611, 3.611, 3.611], "face": "(110)", "cells_in_the_ending": 1, "outer_planes_before_relaxing": "BN, BN at 1.3 Å, BN at 2.6 Å", "on_the_relaxed_bare_face": "each element's outermost atom lies at a depth of 0.0 Å for N and 0.2 Å for B", "hse06_gap_eV": 5.79, "r2scan_rvv10_gap_without_spin_orbit_coupling_eV": 4.96, "spin_orbit_coupling_included": false, "bare_ionisation_energy_eV": 7.94, "bare_electron_affinity_eV": 2.15}, "film": {"formula": "Cu3NbS4", "space_group": "P-43m", "lattice_lengths_A": [5.448, 5.448, 5.448], "face": "(110)", "cells_in_the_ending": 1, "outer_planes_before_relaxing": "CuS, CuNbS₂ at 1.9 Å (the cut goes through a plane of Cu₂S₂, and leaves it partly filled, with CuS)", "on_the_relaxed_bare_face": "each element's outermost atom lies at a depth of 0.0 Å for S, 1.7 Å for Nb and 1.9 Å for Cu", "note": "The lattice lengths are the unstrained crystal's, and the bare levels the strained film's.", "hse06_gap_eV": 2.58, "r2scan_rvv10_gap_without_spin_orbit_coupling_eV": 1.81, "spin_orbit_coupling_included": true, "bare_ionisation_energy_eV": 7.51, "bare_electron_affinity_eV": 4.93}, "fit": "2 cells of Cu₃NbS₄(110) on 9 of BN(110), with [1-10] along [1-1-4], in 83.0 Å² and 278 atoms; the film is strained by −0.6% and −0.6% in the plane and +0.6% along its normal", "values": {"valence_offset_eV": null, "conduction_offset_eV": null, "work_of_separation_J_per_m2": 0.36, "shortest_distance_across_A": 1.92, "interface_dipole_eV": null, "alignment": null}, "standard_errors": {}, "definitions": {"valence_offset_eV": "The film's valence edge less the substrate's.", "conduction_offset_eV": "The film's conduction edge less the substrate's.", "work_of_separation_J_per_m2": "The energy to part the interface into two relaxed slabs, with the film still strained.", "shortest_distance_across_A": "The shortest distance between an atom of the substrate and one of the film.", "interface_dipole_eV": "How far joining raises the film's levels against the substrate's, from where a common vacuum level puts them."}, "search": ["the learned potential PET-MAD, with D3's dispersion, relaxed 32 placings, and has a work of separation of 0.66 J/m² for this one, against its own bare slabs", "BN ends, before relaxing and in one cell of its face, in BN, BN at 1.3 Å, BN at 2.6 Å", "Cu₃NbS₄ ends, before relaxing and in one cell of its face, in CuS, CuNbS₂ at 1.9 Å (the cut goes through a plane of Cu₂S₂, and leaves it partly filled, with CuS)"], "other_endings": [], "bonding": "shortest distance across 1.92 Å (Cu–N, the film's atom first); contacts within 1.17 times their covalent radii and 0.7 Å of both atoms' shortest: Cu–N 2.4 per nm² at 1.92–2.17 Å, S–B 2.4 per nm² at 2.03–2.19 Å", "structure": {"cell_A": [[2.553, 7.221, 0.0], [-10.212, 3.611, 0.0], [0.0, 0.0, 48.0]], "symbols": "B N B N B N B N B N B N B N B N B N B N B N B N B N B N B N B N B N B N B N B N B N B N B N B N B N B N B N B N B N B N B N B N B N B N B N B N B N B N B N B N B N B N B N B N B N B N B N B N B N B N B N B N B N B N B N B N B N B N B N B N B N B N B N B N B N B N B N B N B N B N B N B N B N B N B N B N B N B N B N B N B N B N B N B N B N B N B N B N B N B N B N B N B N B N B N B N B N B N B N Cu S Cu Nb S S S Cu Cu S Cu Nb S S S Cu Cu S Cu Nb S S S Cu Cu S Cu Nb S S S Cu Cu S Cu Nb S S S Cu Cu S Cu Nb S S S Cu Cu S Cu Nb S S S Cu Cu S Cu Nb S S S Cu Cu S Cu Nb S S S Cu Cu S Cu Nb S S S Cu", "substrate_atoms": 198, "positions_from_the_learned_potential_A": [[-7.66, 7.03, 7.38], [-6.38, 6.38, 7.16], [-6.38, 5.41, 8.39], [-7.66, 4.53, 8.4], [-7.66, 3.61, 9.73], [-6.38, 6.32, 9.71], [-6.38, 5.42, 10.98], [-7.66, 4.51, 10.98], [-7.66, 7.22, 12.26], [-6.38, 6.32, 12.26], [-6.38, 5.42, 13.53], [-7.66, 4.51, 13.53], [-7.66, 3.61, 14.81], [-6.38, 6.32, 14.81], [-6.38, 5.42, 16.09], [-7.66, 4.51, 16.09], [-7.65, 3.6, 17.34], [-6.39, 6.31, 17.37], [-6.38, 5.4, 18.68], [-7.65, 4.53, 18.69], [-7.66, 3.37, 19.71], [-6.39, 6.42, 19.89], [-7.66, 10.64, 7.38], [-6.38, 9.99, 7.16], [-6.38, 9.02, 8.39], [-7.66, 8.14, 8.4], [-7.66, 7.22, 9.73], [-6.38, 9.93, 9.71], [-6.38, 9.03, 10.98], [-7.66, 8.12, 10.98], [-10.21, 3.61, 12.26], [-6.38, 9.93, 12.26], [-6.38, 9.03, 13.53], [-7.66, 8.12, 13.53], [-7.66, 7.22, 14.81], [-6.38, 9.93, 14.81], [-6.38, 9.03, 16.09], [-7.66, 8.12, 16.09], [-7.66, 7.22, 17.33], [-6.37, 9.93, 17.36], [-6.38, 9.04, 18.67], [-7.65, 8.17, 18.63], [-7.63, 7.1, 19.64], [-6.39, 9.94, 19.9], [-5.11, 7.03, 7.38], [-3.83, 6.38, 7.16], [-3.83, 5.41, 8.39], [-5.11, 4.53, 8.4], [-5.11, 3.61, 9.73], [-3.83, 6.32, 9.71], [-3.83, 5.42, 10.98], [-5.11, 4.51, 10.98], [-5.11, 7.22, 12.26], [-3.83, 6.32, 12.26], [-3.83, 5.42, 13.53], [-5.11, 4.51, 13.53], [-5.11, 3.61, 14.81], [-3.83, 6.32, 14.81], [-3.83, 5.42, 16.09], [-5.11, 4.51, 16.09], [-5.11, 3.61, 17.37], [-3.83, 6.31, 17.37], [-3.84, 5.4, 18.66], [-5.11, 4.53, 18.69], [-5.13, 3.46, 19.92], [-3.8, 6.38, 19.97], [-7.66, 3.42, 7.38], [-6.38, 2.76, 7.16], [-3.83, 9.02, 8.39], [-5.11, 8.14, 8.4], [-5.11, 7.22, 9.73], [-6.38, 2.71, 9.71], [-3.83, 9.03, 10.98], [-5.11, 8.12, 10.98], [-7.66, 3.61, 12.26], [-6.38, 2.71, 12.26], [-3.83, 9.03, 13.53], [-5.11, 8.12, 13.53], [-5.11, 7.22, 14.81], [-6.38, 2.71, 14.81], [-3.83, 9.03, 16.09], [-5.11, 8.12, 16.09], [-5.11, 7.21, 17.34], [-6.38, 2.71, 17.35], [-3.83, 9.02, 18.66], [-5.09, 8.13, 18.65], [-5.11, 7.06, 19.69], [-6.4, 2.69, 19.86], [-2.55, 7.03, 7.38], [-1.28, 6.38, 7.16], [-1.28, 5.41, 8.39], [-2.55, 4.53, 8.4], [-2.55, 3.61, 9.73], [-1.28, 6.32, 9.71], [-1.28, 5.42, 10.98], [-2.55, 4.51, 10.98], [-2.55, 7.22, 12.26], [-1.28, 6.32, 12.26], [-1.28, 5.42, 13.53], [-2.55, 4.51, 13.53], [-2.55, 3.61, 14.81], [-1.28, 6.32, 14.81], [-1.28, 5.42, 16.09], [-2.55, 4.51, 16.09], [-2.56, 3.6, 17.33], [-1.28, 6.31, 17.36], [-1.29, 5.41, 18.66], [-2.57, 4.53, 18.66], [-2.56, 3.41, 19.69], [-1.29, 6.38, 19.91], [-5.11, 3.42, 7.38], [-3.83, 2.76, 7.16], [-3.83, 1.8, 8.39], [-2.55, 8.14, 8.4], [-2.55, 7.22, 9.73], [-3.83, 2.71, 9.71], [-3.83, 1.81, 10.98], [-2.55, 8.12, 10.98], [-5.11, 3.61, 12.26], [-3.83, 2.71, 12.26], [-3.83, 1.81, 13.53], [-2.55, 8.12, 13.53], [-2.55, 7.22, 14.81], [-3.83, 2.71, 14.81], [-3.83, 1.81, 16.09], [-2.55, 8.12, 16.09], [-2.55, 7.22, 17.33], [-3.83, 2.71, 17.36], [-3.82, 1.8, 18.68], [-2.55, 8.14, 18.65], [-2.54, 7.06, 19.66], [-3.81, 2.72, 19.9], [-0.0, 3.42, 7.38], [-8.94, 6.38, 7.16], [-8.94, 5.41, 8.39], [-0.0, 0.92, 8.4], [-7.66, 10.83, 9.73], [-8.94, 6.32, 9.71], [-8.94, 5.42, 10.98], [0.0, 0.9, 10.98], [0.0, 3.61, 12.26], [-8.94, 6.32, 12.26], [-8.94, 5.42, 13.53], [0.0, 0.9, 13.53], [-7.66, 10.83, 14.81], [-8.94, 6.32, 14.81], [-8.94, 5.42, 16.09], [0.0, 0.9, 16.09], [-10.21, 3.61, 17.36], [-8.94, 6.31, 17.35], [-8.94, 5.39, 18.65], [0.0, 0.92, 18.67], [-7.67, 10.7, 19.88], [-8.92, 6.44, 19.86], [-0.0, 7.03, 7.38], [1.28, 6.38, 7.16], [1.28, 5.41, 8.39], [-0.0, 4.53, 8.4], [0.0, 3.61, 9.73], [1.28, 6.32, 9.71], [1.28, 5.42, 10.98], [0.0, 4.51, 10.98], [0.0, 7.22, 12.26], [1.28, 6.32, 12.26], [1.28, 5.42, 13.53], [0.0, 4.51, 13.53], [0.0, 3.61, 14.81], [1.28, 6.32, 14.81], [1.28, 5.42, 16.09], [0.0, 4.51, 16.09], [-0.01, 3.6, 17.32], [1.28, 6.32, 17.34], [1.28, 5.43, 18.65], [-0.01, 4.55, 18.63], [-0.02, 3.48, 19.64], [1.26, 6.33, 19.88], [-2.55, 3.42, 7.38], [-1.28, 2.76, 7.16], [-1.28, 1.8, 8.39], [-2.55, 0.92, 8.4], [0.0, 7.22, 9.73], [-1.28, 2.71, 9.71], [-1.28, 1.81, 10.98], [0.0, 8.12, 10.98], [-2.55, 3.61, 12.26], [-1.28, 2.71, 12.26], [-1.28, 1.81, 13.53], [-2.55, 0.9, 13.53], [0.0, 7.22, 14.81], [-1.28, 2.71, 14.81], [-1.28, 1.81, 16.09], [-2.55, 0.9, 16.09], [0.01, 7.22, 17.34], [-1.28, 2.7, 17.35], [-1.27, 1.8, 18.67], [-2.54, 0.92, 18.67], [0.01, 7.02, 19.69], [-1.27, 2.8, 19.87], [-8.58, 6.68, 40.38], [-0.09, 1.78, 40.84], [-6.49, 3.76, 38.92], [-9.08, 4.58, 39.01], [-7.17, 5.98, 38.82], [-5.84, 9.63, 38.95], [-0.11, 1.36, 37.09], [-7.09, 9.97, 37.04], [-8.48, 6.35, 36.97], [1.17, 5.02, 36.96], [-5.24, 7.29, 35.08], [-7.79, 8.19, 35.07], [-5.9, 9.53, 35.07], [-7.17, 5.97, 35.08], [1.18, 5.02, 33.18], [-8.42, 6.38, 33.14], [-7.14, 10.0, 33.14], [-0.1, 1.41, 33.09], [-6.51, 3.68, 31.2], [-9.06, 4.58, 31.2], [-7.18, 5.92, 31.2], [-5.89, 9.58, 31.2], [-0.1, 1.41, 29.31], [-7.14, 9.99, 29.26], [-8.42, 6.38, 29.26], [1.18, 5.02, 29.22], [-5.24, 7.29, 27.33], [-7.79, 8.19, 27.33], [-5.9, 9.53, 27.33], [-7.17, 5.97, 27.33], [1.13, 5.04, 25.46], [-8.67, 6.37, 25.48], [-7.18, 9.99, 25.51], [-0.29, 1.36, 25.37], [-6.49, 3.94, 23.72], [-9.12, 4.4, 23.6], [-7.44, 6.05, 23.55], [-5.63, 9.58, 23.81], [-0.17, 0.9, 21.71], [-8.61, 5.97, 21.67], [-3.47, 4.87, 40.38], [-5.2, 3.58, 40.84], [-1.39, 1.95, 38.92], [-3.97, 2.78, 39.01], [-2.06, 4.18, 38.82], [-0.73, 7.82, 38.95], [-5.21, 3.17, 37.09], [-1.98, 8.16, 37.04], [-3.38, 4.55, 36.97], [-3.94, 6.83, 36.96], [-0.13, 5.48, 35.08], [-2.68, 6.39, 35.07], [-0.8, 7.73, 35.07], [-2.06, 4.16, 35.08], [-3.93, 6.83, 33.18], [-3.31, 4.58, 33.14], [-2.04, 8.19, 33.14], [-5.21, 3.22, 33.09], [-1.41, 1.87, 31.2], [-3.96, 2.78, 31.2], [-2.07, 4.12, 31.2], [-0.79, 7.77, 31.2], [-5.21, 3.22, 29.31], [-2.03, 8.19, 29.26], [-3.31, 4.58, 29.26], [-3.93, 6.83, 29.22], [-0.13, 5.48, 27.33], [-2.68, 6.39, 27.33], [-0.8, 7.73, 27.33], [-2.06, 4.16, 27.33], [-3.88, 6.85, 25.42], [-3.07, 4.61, 25.27], [-1.98, 8.25, 25.28], [-4.98, 3.32, 25.29], [-1.52, 1.73, 23.39], [-3.95, 3.0, 23.24], [-1.92, 4.16, 23.27], [-1.02, 7.95, 23.19], [-5.27, 4.28, 21.77], [-3.23, 5.23, 21.66]], "relaxed_positions_A": [[-7.66, 7.03, 7.38], [-6.38, 6.38, 7.16], [-6.38, 5.41, 8.39], [-7.66, 4.53, 8.4], [-7.66, 3.61, 9.73], [-6.38, 6.32, 9.71], [-6.38, 5.42, 10.98], [-7.66, 4.51, 10.98], [-7.66, 7.22, 12.26], [-6.38, 6.32, 12.26], [-6.38, 5.42, 13.53], [-7.66, 4.51, 13.53], [-7.66, 3.61, 14.81], [-6.38, 6.32, 14.81], [-6.38, 5.42, 16.09], [-7.66, 4.51, 16.09], [-7.65, 3.6, 17.35], [-6.39, 6.3, 17.36], [-6.38, 5.39, 18.7], [-7.66, 4.52, 18.7], [-7.67, 3.36, 19.72], [-6.38, 6.41, 19.9], [-7.66, 10.64, 7.38], [-6.38, 9.99, 7.16], [-6.38, 9.02, 8.39], [-7.66, 8.14, 8.4], [-7.66, 7.22, 9.73], [-6.38, 9.93, 9.71], [-6.38, 9.03, 10.98], [-7.66, 8.12, 10.98], [-10.21, 3.61, 12.26], [-6.38, 9.93, 12.26], [-6.38, 9.03, 13.53], [-7.66, 8.12, 13.53], [-7.66, 7.22, 14.81], [-6.38, 9.93, 14.81], [-6.38, 9.03, 16.09], [-7.66, 8.12, 16.09], [-7.65, 7.21, 17.34], [-6.37, 9.93, 17.35], [-6.38, 9.03, 18.68], [-7.66, 8.16, 18.63], [-7.63, 7.1, 19.66], [-6.39, 9.94, 19.91], [-5.11, 7.03, 7.38], [-3.83, 6.38, 7.16], [-3.83, 5.41, 8.39], [-5.11, 4.53, 8.4], [-5.11, 3.61, 9.73], [-3.83, 6.32, 9.71], [-3.83, 5.42, 10.98], [-5.11, 4.51, 10.98], [-5.11, 7.22, 12.26], [-3.83, 6.32, 12.26], [-3.83, 5.42, 13.53], [-5.11, 4.51, 13.53], [-5.11, 3.61, 14.81], [-3.83, 6.32, 14.81], [-3.83, 5.42, 16.09], [-5.11, 4.51, 16.09], [-5.11, 3.61, 17.38], [-3.83, 6.31, 17.37], [-3.84, 5.39, 18.68], [-5.11, 4.52, 18.7], [-5.14, 3.46, 19.93], [-3.8, 6.39, 19.98], [-7.66, 3.42, 7.38], [-6.38, 2.76, 7.16], [-3.83, 9.02, 8.39], [-5.11, 8.14, 8.4], [-5.11, 7.22, 9.73], [-6.38, 2.71, 9.71], [-3.83, 9.03, 10.98], [-5.11, 8.12, 10.98], [-7.66, 3.61, 12.26], [-6.38, 2.71, 12.26], [-3.83, 9.03, 13.53], [-5.11, 8.12, 13.53], [-5.11, 7.22, 14.81], [-6.38, 2.71, 14.81], [-3.83, 9.03, 16.09], [-5.11, 8.12, 16.09], [-5.11, 7.21, 17.34], [-6.38, 2.7, 17.35], [-3.83, 9.01, 18.67], [-5.1, 8.12, 18.65], [-5.11, 7.06, 19.71], [-6.41, 2.68, 19.88], [-2.55, 7.03, 7.38], [-1.28, 6.38, 7.16], [-1.28, 5.41, 8.39], [-2.55, 4.53, 8.4], [-2.55, 3.61, 9.73], [-1.28, 6.32, 9.71], [-1.28, 5.42, 10.98], [-2.55, 4.51, 10.98], [-2.55, 7.22, 12.26], [-1.28, 6.32, 12.26], [-1.28, 5.42, 13.53], [-2.55, 4.51, 13.53], [-2.55, 3.61, 14.81], [-1.28, 6.32, 14.81], [-1.28, 5.42, 16.09], [-2.55, 4.51, 16.09], [-2.56, 3.6, 17.34], [-1.28, 6.31, 17.35], [-1.29, 5.41, 18.67], [-2.57, 4.53, 18.66], [-2.57, 3.42, 19.71], [-1.28, 6.37, 19.91], [-5.11, 3.42, 7.38], [-3.83, 2.76, 7.16], [-3.83, 1.8, 8.39], [-2.55, 8.14, 8.4], [-2.55, 7.22, 9.73], [-3.83, 2.71, 9.71], [-3.83, 1.81, 10.98], [-2.55, 8.12, 10.98], [-5.11, 3.61, 12.26], [-3.83, 2.71, 12.26], [-3.83, 1.81, 13.53], [-2.55, 8.12, 13.53], [-2.55, 7.22, 14.81], [-3.83, 2.71, 14.81], [-3.83, 1.81, 16.09], [-2.55, 8.12, 16.09], [-2.55, 7.21, 17.34], [-3.83, 2.7, 17.36], [-3.82, 1.8, 18.69], [-2.55, 8.13, 18.65], [-2.53, 7.07, 19.69], [-3.81, 2.72, 19.91], [-0.0, 3.42, 7.38], [-8.94, 6.38, 7.16], [-8.94, 5.41, 8.39], [-0.0, 0.92, 8.4], [-7.66, 10.83, 9.73], [-8.94, 6.32, 9.71], [-8.94, 5.42, 10.98], [0.0, 0.9, 10.98], [0.0, 3.61, 12.26], [-8.94, 6.32, 12.26], [-8.94, 5.42, 13.53], [0.0, 0.9, 13.53], [-7.66, 10.83, 14.81], [-8.94, 6.32, 14.81], [-8.94, 5.42, 16.09], [0.0, 0.9, 16.09], [-10.2, 3.61, 17.37], [-8.93, 6.31, 17.36], [-8.94, 5.38, 18.67], [0.0, 0.91, 18.69], [-7.68, 10.68, 19.87], [-8.92, 6.44, 19.88], [-0.0, 7.03, 7.38], [1.28, 6.38, 7.16], [1.28, 5.41, 8.39], [-0.0, 4.53, 8.4], [0.0, 3.61, 9.73], [1.28, 6.32, 9.71], [1.28, 5.42, 10.98], [0.0, 4.51, 10.98], [0.0, 7.22, 12.26], [1.28, 6.32, 12.26], [1.28, 5.42, 13.53], [0.0, 4.51, 13.53], [0.0, 3.61, 14.81], [1.28, 6.32, 14.81], [1.28, 5.42, 16.09], [0.0, 4.51, 16.09], [-0.01, 3.6, 17.33], [1.28, 6.32, 17.35], [1.27, 5.42, 18.66], [-0.01, 4.54, 18.63], [-0.02, 3.48, 19.65], [1.25, 6.32, 19.89], [-2.55, 3.42, 7.38], [-1.28, 2.76, 7.16], [-1.28, 1.8, 8.39], [-2.55, 0.92, 8.4], [0.0, 7.22, 9.73], [-1.28, 2.71, 9.71], [-1.28, 1.81, 10.98], [0.0, 8.12, 10.98], [-2.55, 3.61, 12.26], [-1.28, 2.71, 12.26], [-1.28, 1.81, 13.53], [-2.55, 0.9, 13.53], [0.0, 7.22, 14.81], [-1.28, 2.71, 14.81], [-1.28, 1.81, 16.09], [-2.55, 0.9, 16.09], [0.01, 7.22, 17.35], [-1.28, 2.7, 17.35], [-1.27, 1.79, 18.68], [-2.55, 0.91, 18.67], [0.01, 7.02, 19.7], [-1.27, 2.8, 19.87], [-8.66, 6.65, 40.43], [-0.18, 1.75, 40.89], [-6.58, 3.72, 38.98], [-9.16, 4.55, 39.06], [-7.25, 5.95, 38.87], [-5.92, 9.6, 39.0], [-0.19, 1.33, 37.14], [-7.18, 9.94, 37.09], [-8.57, 6.32, 37.02], [1.08, 4.99, 37.01], [-5.32, 7.25, 35.13], [-7.87, 8.16, 35.12], [-5.99, 9.5, 35.13], [-7.25, 5.93, 35.13], [1.09, 4.99, 33.24], [-8.5, 6.35, 33.19], [-7.23, 9.96, 33.19], [-0.19, 1.38, 33.14], [-6.6, 3.64, 31.26], [-9.15, 4.55, 31.25], [-7.26, 5.89, 31.25], [-5.98, 9.54, 31.25], [-0.19, 1.38, 29.36], [-7.23, 9.96, 29.31], [-8.5, 6.35, 29.31], [1.09, 4.99, 29.27], [-5.32, 7.25, 27.38], [-7.87, 8.16, 27.38], [-5.99, 9.5, 27.38], [-7.25, 5.93, 27.38], [1.04, 5.0, 25.51], [-8.72, 6.35, 25.51], [-7.25, 9.92, 25.54], [-0.35, 1.32, 25.45], [-6.57, 3.86, 23.7], [-9.19, 4.38, 23.66], [-7.49, 6.0, 23.59], [-5.74, 9.53, 23.8], [-0.23, 0.93, 21.77], [-8.67, 5.97, 21.72], [-3.56, 4.84, 40.43], [-5.29, 3.55, 40.89], [-1.47, 1.92, 38.98], [-4.06, 2.74, 39.06], [-2.14, 4.15, 38.87], [-0.82, 7.79, 39.0], [-5.3, 3.14, 37.14], [-2.07, 8.13, 37.09], [-3.46, 4.52, 37.02], [-4.02, 6.8, 37.01], [-0.22, 5.45, 35.13], [-2.77, 6.35, 35.12], [-0.88, 7.69, 35.13], [-2.15, 4.13, 35.13], [-4.02, 6.8, 33.24], [-3.4, 4.55, 33.19], [-2.12, 8.16, 33.19], [-5.29, 3.19, 33.14], [-1.49, 1.84, 31.26], [-4.04, 2.74, 31.25], [-2.16, 4.08, 31.25], [-0.87, 7.74, 31.25], [-5.29, 3.19, 29.36], [-2.12, 8.16, 29.31], [-3.4, 4.55, 29.31], [-4.02, 6.8, 29.27], [-0.22, 5.45, 27.38], [-2.77, 6.35, 27.38], [-0.88, 7.69, 27.38], [-2.15, 4.13, 27.38], [-3.97, 6.83, 25.47], [-3.19, 4.58, 25.32], [-2.07, 8.23, 25.34], [-5.09, 3.29, 25.33], [-1.58, 1.71, 23.48], [-4.02, 2.96, 23.29], [-2.01, 4.16, 23.35], [-1.05, 7.92, 23.28], [-5.3, 4.27, 21.78], [-3.29, 5.23, 21.75]], "largest_force_eV_per_A": 0.148}, "notes_on_the_results": {"warnings": ["Cu₃NbS₄'s bare levels, and so the dipole, are those of its partly filled plane, and may be far from a real surface's. So may the line-up, where the crystals hardly bond.", "Alone, the slab of Cu₃NbS₄ has rearranged, moving an atom of Cu by 4.0 Å. Its bare levels are that slab's, and the work is measured against it.", "The joined cell is the search's own, and wasn't started again from the lower bare film, so it may not be the lowest. A lower one would have a higher work, and could have another line-up and dipole.", "The comparison with measurements had each search's own bare slabs and joined cell, so it doesn't test a work that is found this way."], "why_null": "Values of valence_offset_eV, conduction_offset_eV, interface_dipole_eV and alignment that aren't known to be sound are left out."}, "run_times": ["structure search with the learned potential PET-MAD and D3 (278 atoms): 1,239 s on 16 vCPUs (AMD EPYC).", "r²SCAN+rVV10 potentials and edges of a bulk crystal in our DFT code, 2 runs (2 to 8 atoms): 5 to 8 s each on 16 vCPUs (AMD EPYC, Intel Xeon).", "HSE06 band edges of a bulk crystal in our DFT code, 2 runs (2 to 8 atoms): 6 to 28 s each on 16 vCPUs (AMD EPYC).", "r²SCAN+rVV10 relaxation of a slab in our DFT code, 3 runs (80 to 278 atoms): 78 to 2,548 s each on 16 vCPUs (AMD EPYC, Intel Xeon).", "r²SCAN+rVV10 single point of a slab in our DFT code, 3 runs (80 to 278 atoms): 61 to 649 s each on 16 vCPUs (AMD EPYC, Intel Xeon).", "r²SCAN+rVV10 relaxation of the film that starts from the table's slab in our DFT code (80 atoms): 117 s on 16 vCPUs (Intel Xeon).", "r²SCAN+rVV10 single point of the film that starts from the table's slab in our DFT code (80 atoms): 68 s on 16 vCPUs (Intel Xeon).", "HSE06 band edges of BN, at listed points and over the zone, in our DFT code (2 atoms): 7 s on 16 vCPUs (AMD EPYC).", "HSE06 band edges of Cu₃NbS₄, at listed points and over the zone, in our DFT code (8 atoms): 17 s on 16 vCPUs (AMD EPYC)."]}